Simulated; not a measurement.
{"formula": "Li4B9S9", "space_group": "P-1", "property": "Bader charges", "method": {"name": "r²SCAN, with Bader's analysis of the density", "program": "our DFT code", "known_error": "In our tests on over 100 crystals, our DFT code's and VASP's mean charges of an element differed by 0.01 e in the median, and by about 0.3 e at most, in perchlorates, where our DFT code's match a calculation with all the electrons."}, "notes": ["Sites are numbered by element in the order of the structure's list, and are given only where an element's atoms differ by 0.05 e or more.", "A Bader charge is not an oxidation state: in a salt it's usually smaller, and in an alloy it also counts how the atoms share the space.", "Our own script averages the atoms' charges, and gives any maximum of the density on a bond between two like atoms of a non-metal or metalloid to those atoms.", "The remaining notes are on the crystal's structure and ground state.", "The gap in r²SCAN is typically 20 to 30% too narrow, by our tests."], "caution": "The crystal's structure or ground state is in some doubt; see the notes after the results.", "values": {"mean_charges_e": {"Li": 0.9, "B": 0.9, "S": -1.3}, "charges_of_unlike_sites_e": {"B1": 1.72, "B2": 1.75, "B3": 0.47, "B4": 0.5, "B5": 0.46, "B6": 1.78, "B7": 0.47, "B8": 0.44, "B9": 0.49, "S1": -1.45, "S2": -1.38, "S3": -1.2, "S4": -1.26, "S5": -1.18, "S6": -1.47, "S7": -1.24, "S8": -1.22, "S9": -1.28}, "mean_basin_volumes_Å3": {"Li": 4.1, "B": 5.6, "S": 34.0}}, "structure": {"cell": {"a": 9.434, "b": 8.824, "c": 9.366, "alpha": 89.88, "beta": 96.38, "gamma": 93.77}, "sites": [["Li", "2i", 0.2154, 0.3455, 0.3638], ["Li", "2i", 0.1145, 0.7041, 0.3925], ["Li", "2i", 0.1453, 0.4581, 0.9234], ["Li", "2i", 0.4901, 0.3852, 0.6358], ["B", "2i", 0.2341, 0.6658, 0.1448], ["B", "2i", 0.2274, 0.1715, 0.674], ["B", "2i", 0.3528, 0.949, 0.0829], ["B", "2i", 0.3518, 0.0973, 0.9508], ["B", "2i", 0.3665, 0.903, 0.8996], ["B", "2i", 0.3708, 0.6991, 0.6738], ["B", "2i", 0.4531, 0.1245, 0.1218], ["B", "2i", 0.472, 0.8148, 0.038], ["B", "2i", 0.4705, 0.0512, 0.8262], ["S", "2i", 0.1057, 0.5131, 0.1815], ["S", "2i", 0.0956, 0.2057, 0.5311], ["S", "2i", 0.1923, 0.8621, 0.1592], ["S", "2i", 0.194, 0.1913, 0.8644], ["S", "2i", 0.2391, 0.7802, 0.7748], ["S", "2i", 0.3179, 0.5772, 0.5212], ["S", "2i", 0.4084, 0.6193, 0.0914], ["S", "2i", 0.4061, 0.1115, 0.6403], ["S", "2i", 0.439, 0.2597, 0.27]], "relaxed_in": "r²SCAN", "starting_structure": "a guess, made by putting other elements into another crystal's structure, and relaxing or resizing it with learned potentials"}, "ground_state": {"method": "r²SCAN", "program": "our DFT code", "energy_above_hull_meV_per_atom": 0, "magnetic_order": "none"}, "notes_on_the_results": {"notes": ["The basins leave out 4% of the cell, where the density is under 0.001 electrons per bohr³.", "The remaining notes are on the crystal's structure and ground state.", "The crystal's relaxation moved far from the starting structure."]}, "run_times": {"this_property": ["Our DFT code, r²SCAN single point with Bader charges (44 atoms, 54 k-points): 39 s on 16 vCPUs (Intel Xeon)."]}}